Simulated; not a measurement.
{"property": "local vibrational modes of a defect", "host": "β-Si₃N₄", "formula": "Si3N4", "defect": "Ge on a site of Si paired with Mg on a site of Si", "symbol": "Ge_Si–Mg_Si", "charge": "-1", "space_group_of_the_host": "P6_3/m", "series": ["Local modes of Mg on a site of Si paired with another defect, in β-Si₃N₄", "Local modes of Ge_Si–Mg_Si in β-Si₃N₄, by charge", "Local modes of Ge_Si–Mg_Si(-1) across hosts"], "method": "Every value is calculated by DFT, and not measured, in the plane-wave PAW program VASP 6.6.1, and is in the meta-GGA r²SCAN unless it's under another method's name. The cell has 84 sites, on the lattice of r²SCAN in our DFT code, with one mean-value k-point, a cutoff of 500 eV and the PAW files Ge_d, Mg, N_GW_new and Si. Its charge has a uniform background, and its forces no correction for that. Each run began with a rough one in PBEsol, from neutral atoms, whose mismatch in charge can set off a BRMIX warning there. The form and spin that it starts from were the lowest at this charge in HSE06, in a search of many sites, shapes and spins in our DFT code, on an earlier build, in which this charge is stable for some Fermi levels. That leaves out states whose carrier spreads into the host's bands. Such a search misses a lower form in about 4% of cases. r²SCAN relaxed that start, and moved the light atom (Mg#1) by ±0.02 Å along three axes. The other force constants began as the perfect supercell's in r²SCAN, with guessed springs for new bonds. Those that a local mode needs were then calculated, by further moves along it, until at least 95% of it lay along calculated moves. That analysis is by our own code. To compare methods, the screened hybrid HSE06 and the GGAs PBEsol and RPBE were each set to relax the defect in that cell, and to move it there along the highest of those modes, up to three (only the highest of a degenerate set), allowing for a small change in their shape. All keep that one lattice. Each method's own would change its values. There is no dispersion term, spin–orbit coupling, temperature or zero-point expansion of the lattice.", "lab_check": "For modes of heavier atoms, r²SCAN passed a check against 45 measured lines in semiconductors, with none in an oxide. It found no mode for one. Its harmonic values of the rest were 2.0% off on average and 9% at worst, and its changes between defects in one host were 8% off, with the right sign in 269 of the 270 that were over 3%. HSE06 was about 2% off, and PBEsol and RPBE 3 to 4% too low. Over both H and heavier atoms, 45 isotope shifts were 4.6% off. Most of the measured lines were read in abstracts, reviews and tables, and no mode in a gap of the host's bands was among them.", "known_error": "In 95 defects in oxides, nitrides and other crystals with wide gaps, a cell of about twice this size changed local modes by 0.5% on average and 2.6% at most, but for one that relaxed otherwise. A 2×2×2 k-mesh changed those of about 120 defects by 0.2% on average and 3% at most. Harder PAW files at 950 eV changed 115 defects' modes by 0.5% on average and 7% at most. Moving every atom changed three defects' by at most 0.2%. A mode near a band's edge can count as local in one cell and not in another, and one can be missed if it's weakly localised, above all in a gap, or if it lies mostly on a displaced neighbour. Under 1,000 cm⁻¹ HSE06's values, which come from its forces, are now and then rough. ", "definitions": "A local mode here lies outside the perfect crystal's phonon bands (over 1% above their top, or in a gap and 2.5% clear of them), and has at least 30% of its kinetic energy on the light atoms and their neighbours. The defect's other atoms may have modes of their own, which are given apart, and only where they were calculated and lie over 2% above the bands. The point group is that of the atoms within about 3 Å of the defect, to 0.05 Å. Modes that it makes degenerate are given as one, at their mean, since the cell's shape and its k-points can split them, and can lower the point group too. Wavenumbers are harmonic unless they're called anharmonic, and are for each element's commonest isotope. Whether a mode shows in infrared absorption or Raman scattering isn't calculated. A light atom's force constants and own wavenumbers are with every other atom held, along its three principal axes, and aren't lines of a spectrum. Its quartiles are those of the wavenumbers among which its kinetic energy along that axis is shared once all atoms move. Inside the host's bands these are rough, since they rest mostly on the perfect crystal's force constants, and are no sharp lines. A small v is a vacancy.", "structure_in_r²SCAN": {"shape": "One Ge lies on a 4-fold site of Si, with 4 N at 1.81 to 1.82 Å. One Mg lies on a 4-fold site of Si, with 4 N at 1.91 to 1.99 Å. Those two atoms are 3.21 Å apart.", "point_group": "Cs", "atoms_Å": {"Mg#1": "0.000 0.000 0.000", "N#2": "0.789 -0.552 -1.654", "N#3": "0.777 -0.572 1.655", "N#4": "-0.403 1.883 0.002", "N#5": "-1.819 -0.803 -0.004", "Ge#6": "-3.182 0.396 0.002"}, "largest_force_left_eV/Å": 0.005}, "electrons_in_r²SCAN": {"net_spin_μB": 1, "moments_in_the_atoms'_spheres_μB": {"N#5": 0.52}, "least_gap_within_one_spin_at_the_k_point_eV": 0.72, "energies_of_other_net_spins_above_it_unrelaxed_eV": {"3 μB": 5.29}}, "top_of_the_host's_phonon_bands_in_r²SCAN": "1121 cm⁻¹, from the force constants of a perfect cell of 168 sites. Those lack the long-range field of the longest longitudinal optical waves, which may lie higher, or in a gap. Without that field a gap among the optical bands can also close, and a mode in it then isn't listed.", "local_modes": [{"r²SCAN_wavenumber_cm⁻¹": 1217, "degeneracy": 1, "lies": "9% above the host's phonon bands", "motion": "It's mostly a motion of other atoms, with under a tenth of its kinetic energy on Mg#1.", "shares_of_its_kinetic_energy": {"N#2": 0.41, "N#3": 0.33}, "moves_for_a_longest_of_1": {"N#2": "0.79 -0.40 0.46", "N#3": "0.72 -0.36 -0.41"}, "by_method_cm⁻¹": {"r²SCAN": 1217, "HSE06": 1224, "PBEsol": 1192, "RPBE": 1204}, "methods'_range_as_%_of_their_mean": 2.7}, {"r²SCAN_wavenumber_cm⁻¹": 1198, "degeneracy": 1, "lies": "7% above the host's phonon bands", "motion": "It's mostly a motion of other atoms, with under a tenth of its kinetic energy on Mg#1.", "shares_of_its_kinetic_energy": {"N#3": 0.41, "N#2": 0.32, "N#4": 0.03}, "moves_for_a_longest_of_1": {"N#2": "-0.70 0.36 -0.39", "N#3": "0.80 -0.41 -0.44", "N#4": "0.00 -0.01 -0.26"}, "by_method_cm⁻¹": {"r²SCAN": 1198, "HSE06": 1205, "PBEsol": 1178, "RPBE": 1189}, "methods'_range_as_%_of_their_mean": 2.3}], "light_atoms_in_r²SCAN": [{"atom": "Mg#1", "neighbours_Å": {"N#2": 1.914, "N#3": 1.916, "N#4": 1.926, "N#5": 1.989}, "principal_axes": [{"axis": "-0.01 -0.01 1.00", "force_constant_eV/Å²": 23.7, "own_wavenumber_cm⁻¹": 518, "quartiles_cm⁻¹": [280, 450, 650]}, {"axis": "-0.55 0.83 0.00", "force_constant_eV/Å²": 19.7, "own_wavenumber_cm⁻¹": 473, "quartiles_cm⁻¹": [280, 370, 580]}, {"axis": "0.83 0.55 0.01", "force_constant_eV/Å²": 12.7, "own_wavenumber_cm⁻¹": 380, "quartiles_cm⁻¹": [220, 300, 420]}]}], "bonds_by_method_Å": {"mean from Mg#1 to N#2, N#3, N#4 and N#5": {"r²SCAN": 1.936, "HSE06": 1.941, "PBEsol": 1.933, "RPBE": 1.932}}, "host_crystal": {"primitive_cell_Å": ["0.0000 0.0000 -2.9061", "3.8027 -6.5865 0.0000", "-7.6055 0.0000 0.0000"], "supercell_matrices": {"84 sites": [[2, 1, 0], [2, -1, -1], [-2, 0, -1]]}}, "run_times": ["r²SCAN relaxation, force constants and local modes, in VASP, in the small cell (84 atoms): 3,793 s on 16 vCPUs (Intel Xeon).", "HSE06 relaxation and displacements, in VASP, in the small cell (84 atoms): 1,341 s on 32 vCPUs (AMD EPYC).", "PBEsol relaxation and displacements, in VASP, in the small cell (84 atoms): 501 s on 16 vCPUs (Intel Xeon).", "RPBE relaxation and displacements, in VASP, in the small cell (84 atoms): 450 s on 16 vCPUs (Intel Xeon).", "r²SCAN single point at another spin, in VASP, in the small cell (84 atoms): 138 s on 16 vCPUs (AMD EPYC)."]}